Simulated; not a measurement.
{"property": "nucleation of a metal on a surface: a small cluster, flat against heaped", "metal": "Zn", "atoms": 3, "substrate": "monolayer MoSe₂", "series": ["Zn clusters on monolayer MoSe₂, by the number of atoms", "Clusters of 3 atoms on monolayer MoSe₂, by the metal", "Clusters of 3 Zn atoms, by the substrate"], "slab": "It's one free-standing layer. Its cell has 48 atoms.", "method": "Plane-wave PAW DFT, with a dipole correction, a 2×2 k-mesh and 0.03 eV of Gaussian smearing, from which the energies are extrapolated to none. r²SCAN+rVV10 (cutoff 450 eV) chose the structures. PBEsol (420 eV) and rev-vdW-DF2 (420 eV) relaxed those again wherever they give a value, with no wider search. Each of these has its own lattice constant. In the DFT code each final energy had a search for lower electronic states with collinear spins, which doesn't try every magnetic order. There is no spin–orbit, zero-point or thermal term, and no vibrations were calculated. The free atom is in each method's lowest state, which needn't be the real atom's.", "search": "The learned potentials PET-MAD-S v1.6.0 and PET-OMat-S v1.0.0 (with D3) and a third one relaxed 370 random, grown and altered starts, and any that split or came within 4.3 Å of its periodic image was dropped. r²SCAN+rVV10 at 450 eV on a 1×1 k-mesh shifted off Γ began to relax 15 of their low structures, and went on with 9, of which 4 had the full settings. A potential also chose some of the relaxations' steps, but every structure here ends on DFT's own forces (at most 0.06 eV/Å, or 0.08 in the other relaxed methods).", "definitions": "A cluster is heaped if an atom sits on top of others, or stands over 1.2 Å above one and clearly further from the slab, so an upright one counts. Any other is called flat, and can be tilted, puckered or even three-dimensional. Either may be a saddle. One under which a bond of the slab has parted counts apart, as reacted. Reactions, alloying and defects weren't searched for. But for their difference, the energies are of the lower of flat and heaped, and a positive binding is a gain.", "known_errors": "This method missed our own marks against measurements. In r²SCAN+rVV10, dimers' binding on metals had a median error of 47% (0.09 eV; always guessing the measured median gives 34%), too strong in 6 of 14, with the right sign in 10 of 11 changes over 0.1 eV. Lone atoms' binding, nearly all on metals, had a median error of 26% (0.53 eV; always guessing the measured median gives 15%), too strong in 21 of 26, with the right sign in 48 of 62 changes over 0.1 eV. Whether the flat cluster of six is the lower gave the observed wetting in 50 of 59 pairs, and wrongly said 'wets' in 9 and 'does not wet' in 0, while guessing that metals alone are wetted gets 50. No nitride, silica or passivated face was among these. A search of twice the effort from another seed, on 25 random pairs of this sort, ended over 0.1 eV lower for 8 of 129 structures and as much higher for 1 (by at most 1.2 eV, or 11% of that one's binding against free atoms). It found 6 forms that the first hadn't, and missed 3. With a denser mesh (and a metal one layer thicker) or a wider sheet, the binding per atom of 12 clusters of four against free atoms moved by at most 0.09 eV (2%). Heaped less flat moved by at most 0.11 eV (10% of its mean size), but for one case whose new search missed the lowest heap, by 2.0 eV.", "note": "Its heaped form is an upright chain, and not a compact mound.", "energies_eV": {"heaped less flat, for the whole cluster (positive if flat is lower)": {"r²SCAN+rVV10": 0.74, "PBEsol": 0.7}, "binding per atom, against lone adatoms": {"r²SCAN+rVV10": 0.27, "PBEsol": 0.28, "rev-vdW-DF2": 0.13}, "binding of the last atom, against a lone adatom": {"r²SCAN+rVV10": 0.58, "PBEsol": 0.58, "rev-vdW-DF2": 0.29}, "energy per atom over the bulk metal": {"r²SCAN+rVV10": 1.22, "PBEsol": 1.12, "rev-vdW-DF2": 0.82}, "binding per atom, against free atoms": {"r²SCAN+rVV10": 0.47, "PBEsol": 0.46, "rev-vdW-DF2": 0.29}}, "agreement_on_the_sign": {"heaped less flat, for the whole cluster (positive if flat is lower)": "all 2 methods agree", "binding per atom, against lone adatoms": "all 3 methods agree"}, "changes_of_form": ["In rev-vdW-DF2 the heaped cluster became flat.", "Of the heaped structures that r²SCAN+rVV10 followed, 4 became flat. So the one that is given may be barely stable, or a saddle."], "structures_in_r²SCAN+rVV10": {"surface_cell_ang": [[13.22, 0.0], [6.61, 11.44]], "flat": {"shape": "planar", "raised_atoms": 0, "distances_between_neighbours_ang": [2.63, 2.63, 2.63], "each_atom's_nearest_in_the_slab_ang": ["Se 3.01, Se 3.35, Se 3.36", "Se 3.01, Se 3.34, Se 3.35", "Se 3.01, Se 3.35, Se 3.35"], "heights_over_the_clean_slab's_highest_atom_but_H_ang": [2.59, 2.59, 2.59], "largest_move_of_a_slab_atom_but_H_ang": 0.02, "bader_charge_e": 0.29, "atoms'_Hirshfeld_moments_muB": [0.0, 0.0, 0.0], "moment_of_the_cell_muB": 0.0, "highest_filled_and_lowest_empty_level_on_the_mesh_from_the_vacuum_eV": [-5.29, -3.81], "binding_within_the_cluster_lifted_off_and_frozen_eV": 0.46, "binding_of_that_frozen_cluster_to_the_slab_eV": 0.95, "distance_to_its_periodic_image_ang": 10.6, "atoms_from_its_middle_ang": ["Zn 1.31 0.77 0.00", "Zn -1.32 0.75 0.00", "Zn 0.01 -1.52 0.00"], "nearest_slab_atoms_ang": ["Se 0.01 0.00 -2.60", "Se -3.30 0.00 -2.58", "Se 1.67 -2.86 -2.58", "Se -1.65 -2.86 -2.58", "Se 1.65 2.87 -2.58", "Se -1.64 2.87 -2.58", "Se 3.31 0.00 -2.58"]}, "heaped": {"shape": "a line", "raised_atoms": 2, "distances_between_neighbours_ang": [2.56, 2.7], "each_atom's_nearest_in_the_slab_ang": ["Se 2.78, Se 2.81, Se 2.81", "Se 4.53", "Se 7.14"], "heights_over_the_clean_slab's_highest_atom_but_H_ang": [2.06, 4.44, 7.11], "largest_move_of_a_slab_atom_but_H_ang": 0.03, "bader_charge_e": 0.36, "atoms'_Hirshfeld_moments_muB": [0.0, 0.0, 0.0], "moment_of_the_cell_muB": 0.0, "highest_filled_and_lowest_empty_level_on_the_mesh_from_the_vacuum_eV": [-4.27, -3.48], "binding_within_the_cluster_lifted_off_and_frozen_eV": 0.13, "binding_of_that_frozen_cluster_to_the_slab_eV": 0.54, "distance_to_its_periodic_image_ang": 12.6, "atoms_from_its_middle_ang": ["Zn -0.56 0.45 -2.48", "Zn 0.25 -0.01 -0.10", "Zn 0.31 -0.43 2.57"], "nearest_slab_atoms_ang": ["Se 1.07 -0.50 -4.52", "Se -0.60 2.38 -4.51", "Se -2.26 -0.50 -4.51"]}}, "lone_adatom": {"binding_against_the_free_atom_eV": {"r²SCAN+rVV10": 0.2, "PBEsol": 0.17, "rev-vdW-DF2": 0.16}, "in_r²SCAN+rVV10": {"each_atom's_nearest_in_the_slab_ang": ["Se 3.36"], "heights_over_the_clean_slab's_highest_atom_but_H_ang": [2.77], "largest_move_of_a_slab_atom_but_H_ang": 0.02, "bader_charge_e": 0.07, "atoms'_Hirshfeld_moments_muB": [0.0], "moment_of_the_cell_muB": 0.0, "highest_filled_and_lowest_empty_level_on_the_mesh_from_the_vacuum_eV": [-5.65, -3.9]}}, "free_atom's_unpaired_electrons": {"r²SCAN+rVV10": 0.0, "PBEsol": 0.0, "rev-vdW-DF2": 0.0, "HSE06+D3(BJ)": 0.0}, "bulk_metal_cohesive_energy_eV": {"r²SCAN+rVV10": 1.69, "PBEsol": 1.58, "rev-vdW-DF2": 1.1}, "clean_slab_in_r²SCAN+rVV10": {"band_edges_from_the_vacuum_on_a_3x3_mesh_through_Gamma_eV": [-5.58, -4.01]}, "other_runs": "Those of the lone adatom, the clean slab and the other references are in this pair's record of two atoms, and each smaller cluster's in its own.", "run_times": ["relaxations with a learned potential, and not DFT, 3 runs (51 atoms): 1 to 21 s each on one shared H100.", "search for a cluster's structures on the learned potential PET-MAD-S v1.6.0 (51 atoms): 161 s on 8 vCPUs (AMD EPYC).", "search for a cluster's structures on the learned potential PET-OMat-S v1.0.0 (51 atoms): 136 s on 8 vCPUs (AMD EPYC).", "r²SCAN+rVV10 points of a first look at a cluster, in the DFT code, 5 runs (51 atoms): 11 to 13 s each on one H100.", "r²SCAN+rVV10 points of a first look at a cluster (first steps chosen on PET-MAD-S v1.6.0, corrected to them), in the DFT code, 5 runs (51 atoms): 18 to 23 s each on one H100.", "r²SCAN+rVV10 points of a first look at a cluster (first steps chosen on PET-OMat-S v1.0.0, corrected to them), in the DFT code, 5 runs (51 atoms): 17 to 25 s each on one H100.", "r²SCAN+rVV10 points that relax a cluster, in the DFT code, 3 runs (51 atoms): 12 to 17 s each on one H100.", "r²SCAN+rVV10 points that relax a cluster (first steps chosen on PET-OMat-S v1.0.0, corrected to them), in the DFT code, 4 runs (51 atoms): 18 to 23 s each on one H100.", "r²SCAN+rVV10 points that relax a cluster (first steps chosen on PET-MAD-S v1.6.0, corrected to them), in the DFT code (51 atoms): 15 s on one H100.", "r²SCAN+rVV10 points that relax a cluster, with the search for lower states, in the DFT code (51 atoms): 25 s on one H100.", "r²SCAN+rVV10 points that relax a cluster, with the search for lower states (first steps chosen on PET-MAD-S v1.6.0, corrected to them), in the DFT code, 2 runs (51 atoms): 30 to 31 s each on one H100.", "r²SCAN+rVV10 points that relax a cluster, with the search for lower states (first steps chosen on PET-OMat-S v1.0.0, corrected to them), in the DFT code (51 atoms): 29 s on one H100.", "PBEsol points that relax a cluster, with the search for lower states (first steps chosen on PET-MAD-S v1.6.0, corrected to them), in the DFT code, 2 runs (51 atoms): 20 to 22 s each on one H100.", "rev-vdW-DF2 points that relax a cluster, with the search for lower states (first steps chosen on PET-MAD-S v1.6.0, corrected to them), in the DFT code, 2 runs (51 atoms): 22 to 61 s each on one H100.", "r²SCAN+rVV10 single points of a cluster lifted off its slab, with the search for lower states, in the DFT code, 2 runs (3 atoms): 10 to 11 s each on one H100.", "rev-vdW-DF2 points that relax a cluster, with the search for lower states, in the DFT code (51 atoms): 14 s on one H100."]}